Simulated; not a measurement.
{"series": "Ordered monolayers: R = ethyl; bare monoclinic HfO₂(-111); 4.58 molecules per nm²", "what_changes": "the head", "about": "These values are gathered from the members' own records, and the series may have further members that aren't given here. A pair of members is compared in the methods that have both. The methods disagree on it if two put it in opposite orders, each by more than any stated margin, and it's otherwise too close to tell if one is within that margin. Signs are counted likewise. A percentage is null where the mean size is within the margin. Agreement between methods doesn't show that they're right.", "quantities": [{"quantity": "the energy of the equation, per molecule, in eV", "methods_and_checks": ["Plane-wave PAW DFT in VASP 6.6.1, at 0 K with no vibrations. rev-vdW-DF2 relaxed the structures, and r²SCAN+rVV10, optB88-vdW and BEEF-vdW are single points on those. These calculations missed our marks against measured monolayers, as their changes of work function are off by 69 to 87%, mostly too negative, and their energies are unchecked. A second, harder search of 55 random layers found a packing over 0.1 eV lower for 3 of them, by up to 0.3 eV (16%). It moved their changes of work function, which depend strongly on the packing, by about 0.14 eV (12%) on average, and by up to 1.6 eV."], "members": [{"member": "R–COOH → RCOO* + H*", "rev-vdW-DF2": -2.14, "r²SCAN+rVV10": -2.36, "optB88-vdW": -2.31, "BEEF-vdW": -1.73}, {"member": "R–PO(OH)₂ → RPO₃H* + H*", "note": "A proton has passed between the cell's heads, which hold 0 and 2 acidic H, so the equation gives only their average form.", "rev-vdW-DF2": -2.88, "r²SCAN+rVV10": -3.17, "optB88-vdW": -3.07, "BEEF-vdW": -2.24}, {"member": "R–SH → RS* + H*", "note": "Protons moved as it relaxed. In each cell the molecules have given 1 to the face, where by the equation they give 2. The values are of the relaxed structure.", "rev-vdW-DF2": -1.29, "r²SCAN+rVV10": -1.45, "optB88-vdW": -1.39, "BEEF-vdW": -0.88}], "agreement": {"margin": 0.1, "all methods": {"on_each_member's_sign": {"agree": 3, "disagree": 0}, "on_each_pair's_order": {"agree": 3, "disagree": 0}}, "r²SCAN+rVV10 against rev-vdW-DF2": {"on_each_member's_sign": {"agree": 3, "disagree": 0}, "on_each_pair's_order": {"agree": 3, "disagree": 0}, "mean_difference": -0.223, "mean_absolute_difference_as_percent_of_the_mean_size": 10.6, "mean_absolute_difference_in_changes_between_members_as_percent_of_their_mean_size": 8.2}, "optB88-vdW against rev-vdW-DF2": {"on_each_member's_sign": {"agree": 3, "disagree": 0}, "on_each_pair's_order": {"agree": 3, "disagree": 0}, "mean_difference": -0.153, "mean_absolute_difference_as_percent_of_the_mean_size": 7.3, "mean_absolute_difference_in_changes_between_members_as_percent_of_their_mean_size": 5.7}, "BEEF-vdW against rev-vdW-DF2": {"on_each_member's_sign": {"agree": 3, "disagree": 0}, "on_each_pair's_order": {"agree": 3, "disagree": 0}, "mean_difference": 0.487, "mean_absolute_difference_as_percent_of_the_mean_size": 23.1, "mean_absolute_difference_in_changes_between_members_as_percent_of_their_mean_size": 14.5}}}, {"quantity": "the change of work function, in eV", "methods_and_checks": ["Plane-wave PAW DFT in VASP 6.6.1, at 0 K with no vibrations. rev-vdW-DF2 relaxed the structures, and r²SCAN+rVV10, optB88-vdW and BEEF-vdW are single points on those. These calculations missed our marks against measured monolayers, as their changes of work function are off by 69 to 87%, mostly too negative, and their energies are unchecked. A second, harder search of 55 random layers found a packing over 0.1 eV lower for 3 of them, by up to 0.3 eV (16%). It moved their changes of work function, which depend strongly on the packing, by about 0.14 eV (12%) on average, and by up to 1.6 eV."], "members": [{"member": "R–COOH → RCOO* + H*", "rev-vdW-DF2": -1.54, "r²SCAN+rVV10": -1.53, "optB88-vdW": -1.53, "BEEF-vdW": -1.41}, {"member": "R–PO(OH)₂ → RPO₃H* + H*", "note": "A proton has passed between the cell's heads, which hold 0 and 2 acidic H, so the equation gives only their average form.", "rev-vdW-DF2": -1.36, "r²SCAN+rVV10": -1.3, "optB88-vdW": -1.35, "BEEF-vdW": -1.24}, {"member": "R–SH → RS* + H*", "note": "Protons moved as it relaxed. In each cell the molecules have given 1 to the face, where by the equation they give 2. The values are of the relaxed structure.", "rev-vdW-DF2": -0.96, "r²SCAN+rVV10": -0.93, "optB88-vdW": -0.95, "BEEF-vdW": -0.88}], "agreement": {"margin": 0.3, "all methods": {"on_each_member's_sign": {"agree": 3, "disagree": 0}, "on_each_pair's_order": {"agree": 2, "disagree": 0, "too_close_to_tell": 1}}, "r²SCAN+rVV10 against rev-vdW-DF2": {"on_each_member's_sign": {"agree": 3, "disagree": 0}, "on_each_pair's_order": {"agree": 2, "disagree": 0, "too_close_to_tell": 1}, "mean_difference": 0.0333, "mean_absolute_difference_as_percent_of_the_mean_size": 2.6, "mean_absolute_difference_in_changes_between_members_as_percent_of_their_mean_size": 8.6}, "optB88-vdW against rev-vdW-DF2": {"on_each_member's_sign": {"agree": 3, "disagree": 0}, "on_each_pair's_order": {"agree": 2, "disagree": 0, "too_close_to_tell": 1}, "mean_difference": 0.01, "mean_absolute_difference_as_percent_of_the_mean_size": 0.8, "mean_absolute_difference_in_changes_between_members_as_percent_of_their_mean_size": 0.0}, "BEEF-vdW against rev-vdW-DF2": {"on_each_member's_sign": {"agree": 3, "disagree": 0}, "on_each_pair's_order": {"agree": 2, "disagree": 0, "too_close_to_tell": 1}, "mean_difference": 0.11, "mean_absolute_difference_as_percent_of_the_mean_size": 8.5, "mean_absolute_difference_in_changes_between_members_as_percent_of_their_mean_size": 8.6}}}]}